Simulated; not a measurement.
{"property": "energy of slip along a plane", "host": "BN", "host_structure": "wurtzite", "slip": "slip by 1/3[-1 -1 2 3] on (1 1 -2 2)", "series": ["The slip by 1/3[-1 -1 2 3] on (1 1 -2 2) in wurtzite crystals", "Slip in wurtzite BN"], "definition": "It's the generalised stacking-fault energy: the excess over the perfect crystal, for each unit of area, as the crystal above a plane slips on that below. Its highest value is the unstable fault energy, and isn't a dislocation's Peierls barrier. On the straight path the atoms and the cell relax only along the normal. On the free path they also relax sideways, at right angles to the vector. No atom relaxes along the vector, and the plane keeps its smallest cell, so a lower route may exist. Where the plane has unlike gaps between its layers of atoms, the curve is for one of them, which the structure shows.", "method": "r²SCAN, with plane waves and PAW, in a leaning periodic cell of 80 atoms with no vacuum, and one slip plane in its 22 Å. The learned potential PET-MAD mapped 187 shifts, up to 1.7 Å to either side of the straight path. Its lowest route gave the free path's starts. The plane waves faded out smoothly about a cutoff of 510 eV, with Gaussian smearing of 0.05 eV, and energies are taken to zero width. It was relaxed on 6×6×1 k-points, and its energy is on 11×10×1. The DFT code's search for lower electronic states ran on each final structure, and included magnetic ones. HSE06, PBEsol and LDA repeated the highest points as single points on r²SCAN's structures, at 480, 480 and 480 eV. The structures were scaled by 0.999 for PBEsol and 0.992 for LDA, which brings the pure host to that functional's own volume. HSE06 took the coarser mesh, and its energies add r²SCAN's change from that to the finer one. There is no spin–orbit coupling, and no vibration or temperature. Neighbours are listed out to 1.90 Å, or to 1.22 times the nearest one's distance if that is more.", "known_errors": "The energy of slip hasn't been checked against measurements. Cells half as long again moved six curves' tops by 0.3% on average. A search on a wider grid, with about four times the points, found no lower unbroken path for any of 20 curves drawn at random.", "geometry_r2SCAN": {"vector_in_the_printed_cells_ang": [0.0, 4.917, 0.0], "its_length_ang": 4.917, "gap_between_the_atomic_planes_ang": 0.816}, "straight_path": {"highest_energy_mJ_per_m2": {"r2SCAN": 7121, "HSE06": 7346, "PBEsol": 7082, "LDA": 7395}, "agreement": "The methods agree on the sign. They span 313, or 4% of their mean size.", "its_share_of_the_vector": 0.75, "steepest_slope_r2SCAN_GPa": 104.82, "curve_r2SCAN": {"share_of_the_vector": [0.062, 0.125, 0.188, 0.25, 0.312, 0.375, 0.438, 0.5, 0.562, 0.625, 0.688, 0.75, 0.812, 0.875, 0.938], "energy_mJ_per_m2": [1308, 3443, 5047, 5918, 5957, 5161, 4064, 4202, 5252, 6164, 6900, 7121, 6523, 4742, 1686], "restoring_stress_GPa": [69.06, 63.11, 40.76, 15.22, -12.49, -37.62, -22.56, 28.33, 33.05, 27.62, 17.7, -4.72, -35.77, -83.35, -98.18], "expansion_along_the_normal_ang": [0.06, 0.16, 0.27, 0.33, 0.3, 0.2, 0.13, 0.13, 0.2, 0.28, 0.39, 0.46, 0.4, 0.24, 0.06], "gap_on_the_mesh_eV": [5.72, 4.24, 3.13, 2.3, 2.53, 3.82, 5.44, 4.6, 3.44, 2.59, 2.24, 2.16, 2.33, 3.71, 5.74], "shortest_distance_across_the_plane_ang": ["B–N 1.43", "B–N 1.39", "B–N 1.39", "B–N 1.41", "B–N 1.43", "B–N 1.47", "B–N 1.59", "B–N 1.50", "B–N 1.42", "B–N 1.38", "B–N 1.37", "B–N 1.38", "B–N 1.38", "B–N 1.37", "B–N 1.40"]}, "at_the_highest_point_r2SCAN": {"on_the_coarser_mesh_mJ_per_m2": 7121, "nearest_inequivalent_atoms": [{"element": "B", "height_ang": -1.72, "neighbours_ang": "1 N at 1.519, 1 N at 1.535, 1 N at 1.557, 1 N at 1.589", "bader_charge_e": 2.28}, {"element": "N", "height_ang": -0.98, "neighbours_ang": "1 B at 1.519, 1 B at 1.535, 1 B at 1.565", "bader_charge_e": -2.15}, {"element": "B", "height_ang": -0.69, "neighbours_ang": "1 N at 1.379, 1 N at 1.492, 1 N at 1.565", "bader_charge_e": 2.26}, {"element": "N", "height_ang": 0.69, "neighbours_ang": "1 B at 1.379, 1 B at 1.481, 1 B at 1.562", "bader_charge_e": -2.27}, {"element": "B", "height_ang": 0.97, "neighbours_ang": "1 N at 1.517, 1 N at 1.533, 1 N at 1.562", "bader_charge_e": 2.2}, {"element": "N", "height_ang": 1.7, "neighbours_ang": "1 B at 1.517, 1 B at 1.533, 1 B at 1.559, 1 B at 1.589", "bader_charge_e": -2.32}], "cell_ang": [[4.406, 0.0, 0.0], [0.0, 4.917, 0.0], [0.0, 0.361, 22.225]], "atoms_ang": ["N 2.937 1.353 0.482", "N 3.672 3.812 0.482", "B 0.734 4.263 0.756", "B 1.469 1.805 0.756", "N 0.734 0.695 1.570", "N 1.469 3.154 1.570", "B 2.937 3.605 1.845", "B 3.672 1.147 1.845", "N 2.937 4.954 2.660", "N 3.672 2.496 2.660", "B 0.734 2.947 2.933", "B 1.469 0.489 2.933", "N 0.734 4.296 3.746", "N 1.469 1.838 3.746", "B 2.937 2.289 4.023", "B 3.672 4.748 4.023", "N 2.937 3.638 4.840", "N 3.672 1.180 4.840", "B 0.734 1.631 5.109", "B 1.469 4.090 5.109", "N 0.734 2.980 5.919", "N 1.469 0.521 5.919", "B 2.937 0.973 6.202", "B 3.672 3.432 6.202", "N 2.937 2.322 7.024", "N 3.672 4.780 7.024", "B 0.734 0.315 7.285", "B 1.469 2.773 7.285", "N 0.734 1.664 8.084", "N 1.469 4.122 8.084", "B 2.937 4.574 8.377", "B 3.672 2.115 8.377", "N 2.937 1.006 9.225", "N 3.672 3.464 9.225", "B 0.734 3.916 9.478", "B 1.469 1.457 9.478", "N 0.734 0.348 10.211", "N 1.469 2.806 10.211", "B 2.937 3.258 10.508", "B 3.672 0.799 10.508", "N 2.937 3.377 11.881", "N 3.672 0.919 11.881", "B 0.734 1.370 12.160", "B 1.469 3.829 12.160", "N 0.734 2.719 12.890", "N 1.469 0.261 12.890", "B 2.937 0.712 13.151", "B 3.672 3.171 13.151", "N 2.937 2.061 14.004", "N 3.672 4.520 14.004", "B 0.734 4.971 14.283", "B 1.469 2.513 14.283", "N 0.734 1.403 15.084", "N 1.469 3.862 15.084", "B 2.937 4.313 15.358", "B 3.672 1.855 15.358", "N 2.937 0.745 16.178", "N 3.672 3.204 16.178", "B 0.734 3.655 16.452", "B 1.469 1.197 16.452", "N 0.734 5.004 17.264", "N 1.469 2.546 17.264", "B 2.937 2.997 17.538", "B 3.672 0.539 17.538", "N 2.937 4.346 18.353", "N 3.672 1.888 18.353", "B 0.734 2.339 18.627", "B 1.469 4.798 18.627", "N 0.734 3.688 19.441", "N 1.469 1.230 19.441", "B 2.937 1.681 19.716", "B 3.672 4.140 19.716", "N 2.937 3.030 20.530", "N 3.672 0.571 20.530", "B 0.734 1.023 20.804", "B 1.469 3.482 20.804", "N 0.734 2.372 21.619", "N 1.469 4.830 21.619", "B 2.937 0.365 21.893", "B 3.672 2.823 21.893"]}}, "free_path": {"highest_energy_mJ_per_m2": {"r2SCAN": 6494, "HSE06": 6698, "PBEsol": 6561, "LDA": 6882}, "agreement": "The methods agree on the sign. They span 388, or 6% of their mean size.", "its_share_of_the_vector": 0.72, "curve_r2SCAN": {"share_of_the_vector": [0.062, 0.125, 0.188, 0.25, 0.312, 0.375, 0.438, 0.5, 0.562, 0.625, 0.688, 0.72, 0.75, 0.812, 0.875, 0.938], "energy_mJ_per_m2": [1264, 3347, 4815, 5465, 5458, 4692, 3305, 3337, 4943, 5852, 6419, 6494, 6422, 5851, 4437, 1663], "restoring_stress_GPa": [66.8, 61.3, 33.45, 10.09, -11.09, -39.51, -38.28, 44.87, 40.91, 23.93, 10.05, -0.46, -9.28, -28.91, -68.96, -95.22], "expansion_along_the_normal_ang": [0.06, 0.16, 0.28, 0.35, 0.31, 0.2, 0.11, 0.1, 0.18, 0.27, 0.4, 0.46, 0.48, 0.42, 0.24, 0.06], "move_to_the_side_ang": [0.0, 0.0, 0.0, 0.0, 0.0, 0.0, 0.0, 0.0, 0.0, 0.0, 0.0, 0.0, 0.0, 0.0, 0.0, 0.0], "gap_on_the_mesh_eV": [5.77, 4.42, 3.29, 2.85, 2.93, 3.83, 5.84, 5.2, 3.42, 2.69, 2.59, 2.7, 2.65, 2.91, 3.99, 5.74], "shortest_distance_across_the_plane_ang": ["B–N 1.44", "B–N 1.40", "B–N 1.40", "B–N 1.41", "B–N 1.42", "B–N 1.43", "B–N 1.47", "B–N 1.45", "B–N 1.40", "B–N 1.38", "B–N 1.38", "B–N 1.39", "B–N 1.40", "B–N 1.40", "B–N 1.38", "B–N 1.40"]}, "at_the_highest_point_r2SCAN": {"on_the_coarser_mesh_mJ_per_m2": 6494, "nearest_inequivalent_atoms": [{"element": "B", "height_ang": -1.71, "neighbours_ang": "1 N at 1.495, 1 N at 1.537, 1 N at 1.572, 1 N at 1.582", "bader_charge_e": 2.29}, {"element": "N", "height_ang": -0.98, "neighbours_ang": "1 B at 1.466, 1 B at 1.496, 1 B at 1.537", "bader_charge_e": -2.22}, {"element": "B", "height_ang": -0.69, "neighbours_ang": "1 N at 1.392, 1 N at 1.466, 1 N at 1.539", "bader_charge_e": 2.28}, {"element": "N", "height_ang": 0.69, "neighbours_ang": "1 B at 1.392, 1 B at 1.468, 1 B at 1.492", "bader_charge_e": -2.31}, {"element": "B", "height_ang": 1.03, "neighbours_ang": "1 N at 1.468, 1 N at 1.518, 1 N at 1.543", "bader_charge_e": 2.25}, {"element": "N", "height_ang": 1.71, "neighbours_ang": "1 B at 1.518, 1 B at 1.543, 1 B at 1.556, 1 B at 1.590", "bader_charge_e": -2.31}], "cell_ang": [[4.406, 0.0, 0.0], [0.0, 4.917, 0.0], [0.0, 0.213, 22.229]], "atoms_ang": ["N 2.934 1.353 0.483", "N 3.668 3.812 0.483", "B 0.731 4.263 0.758", "B 1.465 1.805 0.758", "N 0.731 0.695 1.571", "N 1.465 3.154 1.571", "B 2.934 3.605 1.848", "B 3.668 1.147 1.848", "N 2.934 0.037 2.661", "N 3.668 2.496 2.661", "B 0.731 2.947 2.935", "B 1.465 0.489 2.935", "N 0.731 4.296 3.747", "N 1.465 1.838 3.747", "B 2.934 2.289 4.026", "B 3.669 4.748 4.026", "N 2.935 3.638 4.841", "N 3.668 1.180 4.841", "B 0.731 1.631 5.110", "B 1.465 4.090 5.110", "N 0.732 2.980 5.920", "N 1.465 0.521 5.920", "B 2.932 0.973 6.206", "B 3.670 3.432 6.206", "N 2.938 2.322 7.027", "N 3.665 4.780 7.027", "B 0.731 0.315 7.283", "B 1.465 2.773 7.283", "N 0.739 1.664 8.083", "N 1.457 4.122 8.083", "B 2.920 4.574 8.387", "B 3.682 2.115 8.387", "N 2.959 1.006 9.242", "N 3.643 3.464 9.242", "B 0.726 3.916 9.472", "B 1.470 1.457 9.472", "N 0.787 0.348 10.205", "N 1.409 2.806 10.205", "B 2.773 3.258 10.494", "B 3.829 0.799 10.494", "N 2.922 3.230 11.878", "N 3.681 0.771 11.878", "B 0.630 1.223 12.214", "B 1.567 3.681 12.214", "N 0.743 2.572 12.901", "N 1.454 5.030 12.901", "B 2.923 0.565 13.147", "B 3.680 3.023 13.147", "N 2.936 1.914 14.004", "N 3.667 4.372 14.004", "B 0.713 4.824 14.292", "B 1.484 2.365 14.292", "N 0.732 1.256 15.091", "N 1.465 3.714 15.091", "B 2.938 4.166 15.362", "B 3.665 1.707 15.362", "N 2.934 0.598 16.181", "N 3.668 3.056 16.181", "B 0.729 3.508 16.457", "B 1.468 1.049 16.457", "N 0.731 4.857 17.269", "N 1.466 2.398 17.269", "B 2.935 2.850 17.544", "B 3.668 0.391 17.544", "N 2.934 4.199 18.358", "N 3.669 1.740 18.358", "B 0.731 2.192 18.633", "B 1.466 4.650 18.633", "N 0.731 3.541 19.446", "N 1.466 1.082 19.446", "B 2.934 1.534 19.721", "B 3.669 3.992 19.721", "N 2.934 2.882 20.535", "N 3.669 0.424 20.535", "B 0.731 0.876 20.810", "B 1.466 3.334 20.810", "N 0.731 2.224 21.623", "N 1.466 4.683 21.623", "B 2.934 0.217 21.899", "B 3.669 2.676 21.899"]}}, "perfect_crystal_r2SCAN": {"space_group": "P6_3mc (186)", "unstrained_cell_to_which_the_indices_refer": {"a_ang": 2.544, "b_ang": 2.544, "c_ang": 4.208, "alpha": 90.0, "beta": 90.0, "gamma": 120.0}, "bulk_modulus_at_fixed_shape_and_sites_GPa": 391, "unstrained_gap_eV": 5.74, "atoms": [{"element": "N", "neighbours_ang": "3 B at 1.561, 1 B at 1.576", "bader_charge_e": -2.26}, {"element": "B", "neighbours_ang": "3 N at 1.561, 1 N at 1.576", "bader_charge_e": 2.26}]}, "run_times": ["r²SCAN relaxation of the perfect crystal, in the DFT code (4 atoms): 9 s on 8 vCPUs (AMD EPYC).", "a search of paths of slip on the learned potential PET-MAD (48 atoms): 106 s on 16 vCPUs (Intel Xeon).", "r²SCAN single points of the perfect crystal, in the DFT code (80 atoms): 168 s on 8 vCPUs (Intel Xeon).", "r²SCAN relaxations and single points along a slip, in the DFT code, 31 runs (80 atoms): 120 to 902 s each on 16 vCPUs (AMD EPYC, AMD EPYC 9755, Intel Xeon).", "HSE06 single points on r²SCAN's structures, in the DFT code (80 atoms): 23 s on one H100.", "PBEsol search for the perfect crystal's volume, in the DFT code (4 atoms): 8 s on 8 vCPUs (Intel Xeon).", "PBEsol single points on r²SCAN's structures, in the DFT code, 3 runs (80 atoms): 89 to 138 s each on 16 vCPUs (AMD EPYC 9755).", "LDA search for the perfect crystal's volume, in the DFT code (4 atoms): 10 s on 8 vCPUs (Intel Xeon).", "LDA single points on r²SCAN's structures, in the DFT code, 3 runs (80 atoms): 86 to 131 s each on 16 vCPUs (AMD EPYC 9755)."]}